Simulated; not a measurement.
{"formula": "Fr2NbF6", "space_group": "C2/m", "property": "effective masses", "method": {"name": "r²SCAN without spin–orbit coupling or phonons, as the bare bands' conductivity masses, averaged over each edge's carriers at 300 K", "program": "The DFT code and BoltzTraP2 26.3.1"}, "notes": ["A carrier's mass is the harmonic mean over directions.", "The distance to the next band is the least at one k-point, among the states within 0.1 eV of the edge.", "A density-of-states mass is that of one band with both spins which would hold as many carriers.", "Spin–orbit coupling on its heavy atoms can change the masses markedly.", "The moments are held in their order, which a real crystal may have lost at 300 K. Another order, even of nearly the same energy, can halve or double a heavy mass.", "Values are capped at 50 mₑ. A heavier mass is only rough, and the interpolation's noise can make it far too light.", "Coordinates of k are in the reciprocal axes of the conventional cell.", "The remaining notes are on the crystal's structure and ground state.", "Nearly all the compounds of Fr from which the hull is built are copies of like elements' compounds, so a missing competing phase is likelier than usual.", "r²SCAN can choose the wrong magnetic order, or give one to a crystal that really has none."], "caution": "Some of these results are doubtful; see the notes after them.", "structure": {"cell": {"a": 11.002, "b": 6.554, "c": 5.09, "beta": 90.78}, "sites": [["Fr", "4i", 0.3343, 0, 0.2987], ["Nb", "2a", 0, 0, 0], ["F", "4i", 0.1394, 0, 0.7665], ["F", "8j", 0.075, 0.227, 0.2119]], "relaxed_in": "r²SCAN", "starting_structure": "a guess, made by putting other elements into another crystal's structure, with its cell estimated from like compounds, by learned potentials and a fit to DFT's volumes"}, "values": {"electron_mass_mₑ": 46, "electron_masses_by_direction_mₑ": {"at 2° from the normal to the bc plane": 30, "along b": "over 50", "at 2° from c": "over 50"}, "electron_density_of_states_mass_mₑ": 21, "effective_density_of_conduction_states_at_300_K_per_cm3": 2.5e+21, "conduction_bottom_at": "Γ", "distance_to_the_next_conduction_band_of_its_spin_eV": 0.0, "distance_to_the_conduction_bottom_of_the_other_spin_eV": 0.44, "hole_mass_mₑ": 49, "hole_masses_by_direction_mₑ": {"along b": 19, "at 22° from the normal to the ab plane": "over 50", "at 3° from [10−1]": "over 50"}, "hole_density_of_states_mass_mₑ": 18, "effective_density_of_valence_states_at_300_K_per_cm3": 2e+21, "valence_top_at": "near k = (0, 0.57, 0)", "distance_to_the_next_valence_band_of_its_spin_eV": "over 3", "distance_to_the_valence_top_of_the_other_spin_eV": "over 3"}, "ground_state": {"method": "r²SCAN", "program": "dft", "energy_above_hull_meV_per_atom": 0, "magnetic_order": "ferromagnetic", "kind_of_order_is_decided_in_this_method": false}, "notes_on_the_results": {"notes": ["The conduction band comes within 0.02 eV of its bottom at the zone-boundary point k = (0.5, 0.5, 0) too.", "Electrons, whose edge lies at Γ: 29.8 mₑ at 2° from the normal to the bc plane, 61 along b and 67 at 2° from c, with a harmonic mean of 46.2. Their band comes within 0.02 eV of that edge at the zone-boundary point k = (0.5, 0.5, 0), where the gap counts as direct. Their density-of-states mass, that of one band with both spins which would hold as many carriers as all their valleys do, is 21.2 mₑ. At the edge's own wavevector, the next band of its spin lies 0.03 eV higher. Among the states within 0.1 eV of the edge, that vertical distance falls to zero. The other spin's edge lies about 0.44 eV higher.", "The valence band comes within 0.02 eV of its top at the zone-boundary point k = (0.5, 0.5, 0) too.", "Holes, whose edge lies at a point near k = (0, 0.57, 0): 19.2 mₑ along b, 160 at 22° from the normal to the ab plane and 320 at 3° from [10−1], with a harmonic mean of 48.7. Their band comes within 0.02 eV of that edge at the zone-boundary point k = (0.5, 0.5, 0), where the gap counts as direct. Their density-of-states mass, that of one band with both spins which would hold as many carriers as all their valleys do, is 18.5 mₑ. At the edge's own wavevector, the next band of its spin lies 5.45 eV lower. Among the states within 0.1 eV of the edge, that vertical distance falls to about 5.33 eV. The other spin's edge lies about 5.26 eV lower.", "The gap of these bands, 0.81 eV, is well under HSE06's, 2.33, so their edges may be other states than the real ones, or have other shapes.", "The remaining notes are on the crystal's structure and ground state.", "The crystal's relaxation began in space group P-3m1 with 9 atoms in the primitive cell, and didn't keep that symmetry.", "The magnetic order is undecided, since the lowest states are too close to rank with confidence.", "Without a U, the gap in r²SCAN of a compound with moments on an open d shell can be several times too narrow."], "on_the_method": {"known_error": "We have no test on magnets or on bands as narrow as its electrons' and holes', whose masses depend strongly on the functional, and whose real carriers often hop as small polarons."}}, "run_times": {"this_property": ["r²SCAN single point with band energies, 5 runs (9 atoms, 216 k-points, spin-polarised): from 13 s (bands at 86 k-points) to 69 s (bands at 320 k-points) on 16 vCPUs, summing to 2.6 min.", "BoltzTraP2, band interpolation and Boltzmann transport (9 atoms, 4 bands, 126 irreducible k-points): 4 s on 4 vCPUs (AMD EPYC).", "Together these used 42 vCPU-minutes."]}}